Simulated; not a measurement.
{"formula": "Y6MnBr10", "space_group": "P-1", "property": "altermagnetism and spin splitting", "method": {"name": "r²SCAN+rVV10", "program": "dft", "known_error": "Its classing of a given order agreed with a second analysis for all 137 antiferromagnets in our tests, so it is as sure as the calculated order and structure."}, "notes": ["The remaining notes are on the crystal's structure and ground state.", "Without a U, the gap in r²SCAN+rVV10 of a compound with moments on an open d shell can be several times too narrow.", "r²SCAN+rVV10 can choose the wrong magnetic order, or give one to a crystal that really has none."], "structure": {"cell": {"a": 7.219, "b": 8.93, "c": 9.075, "alpha": 108.56, "beta": 97.28, "gamma": 105.85}, "sites": [["Y", "2i", 0.0287, 0.703, 0.9088], ["Y", "2i", 0.1249, 0.0443, 0.7455], ["Y", "2i", 0.3737, 0.1409, 0.1825], ["Mn", "1a", 0, 0, 0], ["Br", "2i", 0.0886, 0.3736, 0.821], ["Br", "2i", 0.2033, 0.7303, 0.6401], ["Br", "2i", 0.2658, 0.0897, 0.4662], ["Br", "2i", 0.3633, 0.4666, 0.2779], ["Br", "2i", 0.449, 0.8146, 0.0886]], "relaxed_in": "r²SCAN+rVV10", "starting_structure": "a guess, made by putting other elements into another crystal's structure, and relaxing or resizing it with learned potentials"}, "values": {"is_altermagnet": false, "largest_spin_moment_within_a_sphere_μB": 2.64}, "ground_state": {"method": "r²SCAN+rVV10", "program": "dft", "energy_above_hull_meV_per_atom": 48, "magnetic_order": "antiferromagnetic"}, "notes_on_the_results": {"notes": ["In the calculated order, spins are parallel out to 7.22 Å, and opposed in all of the Mn–Mn pairs at 8.93 Å and in all at 9.08 Å. The real crystal's pattern can be another.", "It isn't an altermagnet, since a translation takes one spin's atoms to the other's, which makes the two spins' bands the same at every k-point. None of the orders that were searched is one."]}}